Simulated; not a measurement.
{"material": "I4/mmm Sr₄As₂O(001) on Fd-3m Si(100)", "family": "junctions of semiconductors and insulators", "design": {"substrate": "Si", "film": "Sr4As2O", "fit": 1}, "method": "One abrupt interface between two stoichiometric slabs in vacuum, at 0 K, with the film strained to the substrate. Indices are on the axes of each space group's standard setting. Each crystal was relaxed beforehand in r²SCAN+rVV10 in VASP. The learned potential PET-MAD ranked its faces and endings, and with D3 chose the arrangement, and but for magnetic metals and some other magnets set the film's thinning and inner displacements and each slab's far face, which DFT holds as they are. r²SCAN+rVV10 in our DFT code (PAW, 480 eV, dipole correction) relaxed up to 6 Å on each side of the interface, and the same atoms of each slab alone, for up to three pairs of endings. The values are those of the pair with the highest work of separation less the cost of its two cuts, which is the potential's less what the bare slabs gain in DFT. Band edges are those of the unstrained bulk crystals in HSE06, plus any spin–orbit shift from r²SCAN in VASP, lined up by the atoms' potentials in each slab's middle, and followed to the interface along any field there.", "check_against_measurements": {"summary": "The valence offsets were compared with published measurements on 103 pairs, whatever face was measured, and the conduction offsets on 40, many of them derived from measured gaps. They were 0.91 and 0.93 eV off (root mean square). Half of the valence offsets were within 0.38 eV, but 19 missed by over 1 eV, and the worst by 3.9 eV. Sorted afterwards, those with a face that is said to be made neutral by a partly filled plane, or with a warning of a field, did no better than predicting no change, and those with a gap of over 6 eV were about 1.2 eV off. The work and the dipole are unchecked. About a fifth of the library was added after this comparison: most of its magnets, ordered alloys and semimetals, every crystal of over 24 atoms, and those with Pr, Nd or a noble gas.", "properties": {"valence offset": {"bar": "missed, with a mean error in a change of 0.92 eV, against a bar of 0.35 and 1.76 for predicting no change", "least_change_taken_as_resolved": "0.95 eV"}, "conduction offset": {"bar": "missed, with a mean error in a change of 0.70 eV, against a bar of 0.35 and 1.42 for predicting no change", "least_change_taken_as_resolved": "0.95 eV"}}}, "known_limit": "Our DFT code often warns that a k-mesh, which is shifted off Γ, lacks the crystal's symmetry. For 107 bulk crystals with that warning, the HSE06 gaps were within 0.1 eV of VASP's. Its effect on the slabs is untested.", "warnings": ["Nothing tests how far the two crystals would react in time, or whether this interface could be grown. Other faces, endings or oxygen contents can give very different values."], "caution": "Some of these results are doubtful; see the notes after them.", "substrate": {"formula": "Si", "space_group": "Fd-3m", "lattice_lengths_A": [5.431, 5.431, 5.431], "face": "(100)", "cells_in_the_ending": 1, "outer_planes_before_relaxing": "Si, Si at 1.4 Å, Si at 2.7 Å", "hse06_gap_eV": 1.12, "r2scan_rvv10_gap_without_spin_orbit_coupling_eV": 0.72, "spin_orbit_coupling_included": false, "bare_ionisation_energy_eV": 5.36, "bare_electron_affinity_eV": 4.24}, "film": {"formula": "Sr4As2O", "space_group": "I4/mmm", "lattice_lengths_A": [4.839, 4.839, 16.302], "face": "(001)", "cells_in_the_ending": 1, "outer_planes_before_relaxing": "Sr, As at 0.6 Å, Sr₂O at 2.8 Å", "on_the_relaxed_bare_face": "each element's outermost atom lies at a depth of 0.0 Å for Sr, 0.5 Å for As and 2.6 Å for O", "note": "The lattice lengths are the unstrained crystal's, and the bare levels the strained film's.", "hse06_gap_eV": 1.75, "r2scan_rvv10_gap_without_spin_orbit_coupling_eV": 1.52, "spin_orbit_coupling_included": true, "bare_ionisation_energy_eV": 3.74, "bare_electron_affinity_eV": 1.99}, "fit": "5 cells of Sr₄As₂O(001) on 8 of Si(100), with [120] along [001], in 118.0 Å² and 257 atoms; the film is strained by +0.4% and +0.4% in the plane and +0.0% along its normal", "values": {"valence_offset_eV": -0.3, "conduction_offset_eV": 0.33, "work_of_separation_J_per_m2": 1.21, "shortest_distance_across_A": 2.37, "interface_dipole_eV": -1.93, "alignment": "straddling (type I), with the lower conduction edge in Si and the higher valence edge in Si"}, "standard_errors": {}, "definitions": {"valence_offset_eV": "The film's valence edge less the substrate's.", "conduction_offset_eV": "The film's conduction edge less the substrate's.", "work_of_separation_J_per_m2": "The energy to part the interface into two relaxed slabs, with the film still strained.", "shortest_distance_across_A": "The shortest distance between an atom of the substrate and one of the film.", "interface_dipole_eV": "How far joining raises the film's levels against the substrate's, from where a common vacuum level puts them."}, "search": ["the learned potential PET-MAD, with D3's dispersion, relaxed 32 placings, and has a work of separation of 1.23 J/m² for this one", "Si ends, before relaxing and in one cell of its face, in Si, Si at 1.4 Å, Si at 2.7 Å", "Sr₄As₂O ends, before relaxing and in one cell of its face, in Sr, As at 0.6 Å, Sr₂O at 2.8 Å", "the far face of Si, away from the interface, is capped with hydrogen, which the count of atoms includes"], "other_endings": [], "bonding": "shortest distance across 2.37 Å (As–Si, the film's atom first); contacts within 1.17 times their covalent radii and 0.7 Å of both atoms' shortest: As–Si 3.4 per nm² at 2.37–2.42 Å, Sr–Si 11.9 per nm² at 2.84–3.51 Å", "structure": {"cell_A": [[7.681, 7.681, 0.0], [-7.681, 7.681, 0.0], [0.0, 0.0, 60.48]], "symbols": "Si Si Si Si Si Si Si Si Si Si Si Si Si Si Si Si Si H H Si Si Si Si Si Si Si Si Si Si Si Si Si Si Si Si Si H H Si Si Si Si Si Si Si Si Si Si Si Si Si Si Si Si Si H H Si Si Si Si Si Si Si Si Si Si Si Si Si Si Si Si Si H H Si Si Si Si Si Si Si Si Si Si Si Si Si Si Si Si Si H H Si Si Si Si Si Si Si Si Si Si Si Si Si Si Si Si Si H H Si Si Si Si Si Si Si Si Si Si Si Si Si Si Si Si Si H H Si Si Si Si Si Si Si Si Si Si Si Si Si Si Si Si Si H H Sr As Sr Sr O As Sr Sr As Sr Sr O As Sr Sr As Sr Sr O As Sr Sr As Sr Sr O As Sr Sr As Sr Sr O As Sr Sr As Sr Sr O As Sr Sr As Sr Sr O As Sr Sr As Sr Sr O As Sr Sr As Sr Sr O As Sr Sr As Sr Sr O As Sr Sr As Sr Sr O As Sr Sr As Sr Sr O As Sr Sr As Sr Sr O As Sr Sr As Sr Sr O As Sr Sr As Sr Sr O As Sr", "substrate_atoms": 152, "positions_from_the_learned_potential_A": [[-1.92, 6.06, 8.24], [-3.84, 5.74, 9.53], [3.84, 11.5, 10.88], [-1.92, 3.84, 12.24], [-1.92, 5.76, 13.59], [-3.84, 5.76, 14.95], [3.84, 11.52, 16.31], [-1.92, 3.84, 17.67], [-1.92, 5.76, 19.02], [-3.84, 5.76, 20.38], [-3.84, 3.84, 21.74], [-1.92, 3.84, 23.1], [-1.92, 5.76, 24.46], [-3.84, 5.79, 25.73], [3.84, 11.52, 26.94], [-2.04, 3.79, 28.39], [-2.57, 5.66, 29.65], [-1.93, 7.53, 8.01], [-1.92, 5.5, 6.86], [-1.92, 9.9, 8.24], [-3.84, 9.58, 9.53], [-3.84, 7.66, 10.88], [-1.92, 7.68, 12.24], [-1.92, 9.6, 13.59], [-3.84, 9.6, 14.95], [-3.84, 7.68, 16.31], [-1.92, 7.68, 17.67], [-1.92, 9.6, 19.02], [-3.84, 9.6, 20.38], [-3.84, 7.68, 21.74], [-1.92, 7.68, 23.1], [-1.92, 9.6, 24.46], [-3.85, 9.6, 25.76], [-3.88, 7.68, 27.08], [-2.04, 7.67, 28.49], [-2.6, 9.54, 29.86], [-1.93, 11.37, 8.01], [-1.92, 9.34, 6.86], [1.92, 2.22, 8.24], [-0.0, 1.9, 9.53], [0.0, 15.34, 10.88], [-5.76, 7.68, 12.24], [-5.76, 9.6, 13.59], [0.0, 1.92, 14.95], [0.0, 0.0, 16.31], [-5.76, 7.68, 17.67], [-5.76, 9.6, 19.02], [0.0, 1.92, 20.38], [-7.68, 7.68, 21.74], [-5.76, 7.68, 23.1], [-5.76, 9.6, 24.46], [0.01, 1.89, 25.89], [-0.0, 15.36, 27.37], [-5.65, 7.64, 28.66], [-4.97, 9.58, 29.92], [1.91, 3.69, 8.01], [-5.76, 9.34, 6.86], [1.92, 6.06, 8.24], [-0.0, 5.74, 9.53], [0.0, 3.82, 10.88], [1.92, 3.84, 12.24], [1.92, 5.76, 13.59], [0.0, 5.76, 14.95], [0.0, 3.84, 16.31], [1.92, 3.84, 17.67], [1.92, 5.76, 19.02], [0.0, 5.76, 20.38], [0.0, 3.84, 21.74], [1.92, 3.84, 23.1], [1.92, 5.76, 24.46], [0.01, 5.75, 25.88], [0.05, 3.82, 27.28], [2.06, 3.84, 28.6], [2.59, 5.81, 29.86], [1.91, 7.53, 8.01], [1.92, 5.5, 6.86], [1.92, 9.9, 8.24], [-0.0, 9.58, 9.53], [0.0, 7.66, 10.88], [1.92, 7.68, 12.24], [1.92, 9.6, 13.59], [0.0, 9.6, 14.95], [0.0, 7.68, 16.31], [1.92, 7.68, 17.67], [1.92, 9.6, 19.02], [0.0, 9.6, 20.38], [0.0, 7.68, 21.74], [1.92, 7.68, 23.1], [1.92, 9.6, 24.46], [-0.01, 9.6, 25.87], [0.0, 7.68, 27.27], [2.04, 7.68, 28.49], [2.56, 9.69, 29.65], [1.91, 11.37, 8.01], [1.92, 9.34, 6.86], [-5.76, 6.06, 8.24], [-0.0, 13.42, 9.53], [0.0, 11.5, 10.88], [1.92, 11.52, 12.24], [1.92, 13.44, 13.59], [0.0, 13.44, 14.95], [-0.0, 11.52, 16.31], [1.92, 11.52, 17.67], [-5.76, 5.76, 19.02], [0.0, 13.44, 20.38], [0.0, 11.52, 21.74], [1.92, 11.52, 23.1], [1.92, 13.44, 24.46], [-0.01, 13.46, 25.89], [-0.05, 11.53, 27.28], [2.04, 11.55, 28.39], [-5.04, 5.61, 29.86], [-5.77, 7.53, 8.01], [1.92, 13.18, 6.86], [5.76, 6.06, 8.24], [3.84, 5.74, 9.53], [-3.84, 11.5, 10.88], [-1.92, 11.52, 12.24], [5.76, 5.76, 13.59], [3.84, 5.76, 14.95], [-3.84, 11.52, 16.31], [-1.92, 11.52, 17.67], [-1.92, 13.44, 19.02], [3.84, 5.76, 20.38], [-3.84, 11.52, 21.74], [-1.92, 11.52, 23.1], [5.76, 5.76, 24.46], [3.85, 5.76, 25.76], [-3.84, 11.52, 27.08], [-2.07, 11.51, 28.6], [4.96, 5.76, 29.92], [5.75, 7.53, 8.01], [-1.92, 13.18, 6.86], [-1.92, 2.22, 8.24], [3.84, 9.58, 9.53], [3.84, 7.66, 10.88], [5.76, 7.68, 12.24], [5.76, 9.6, 13.59], [3.84, 9.6, 14.95], [3.84, 7.68, 16.31], [5.76, 7.68, 17.67], [-1.92, 1.92, 19.02], [3.84, 9.6, 20.38], [3.84, 7.68, 21.74], [5.76, 7.68, 23.1], [5.76, 9.6, 24.46], [3.84, 9.56, 25.72], [3.88, 7.68, 27.08], [5.64, 7.71, 28.67], [5.04, 9.74, 29.87], [-1.93, 3.69, 8.01], [5.76, 9.34, 6.86], [-1.54, 10.75, 53.62], [0.0, 7.67, 53.09], [-2.31, 8.44, 50.89], [0.77, 9.98, 50.9], [-1.54, 10.74, 51.02], [0.0, 7.67, 48.64], [1.54, 4.6, 48.03], [0.0, 7.67, 45.53], [-1.53, 10.74, 44.92], [0.77, 9.98, 42.71], [-2.3, 8.44, 42.71], [0.0, 7.67, 42.71], [-1.53, 10.74, 40.5], [0.0, 7.67, 39.89], [-1.53, 10.74, 37.38], [0.0, 7.67, 36.77], [-2.25, 8.54, 34.81], [0.78, 9.91, 34.67], [-1.52, 10.78, 34.9], [-0.0, 7.67, 32.61], [0.05, 4.76, 31.01], [3.07, 9.22, 53.62], [4.61, 6.13, 53.09], [2.3, 6.9, 50.89], [5.38, 8.44, 50.9], [3.07, 9.21, 51.02], [4.61, 6.14, 48.64], [-1.53, 10.74, 48.03], [4.61, 6.14, 45.53], [3.07, 9.21, 44.92], [5.38, 8.44, 42.71], [2.31, 6.9, 42.71], [4.61, 6.14, 42.71], [3.07, 9.21, 40.5], [4.61, 6.14, 39.89], [3.07, 9.21, 37.38], [4.61, 6.14, 36.77], [2.25, 6.81, 34.81], [5.4, 8.36, 34.63], [3.07, 9.12, 34.56], [5.28, 5.89, 32.27], [-0.07, 10.6, 31.02], [-3.07, 6.15, 53.62], [-1.53, 3.06, 53.09], [3.84, 11.51, 50.89], [-0.77, 5.37, 50.9], [-3.07, 6.14, 51.02], [-1.53, 3.06, 48.64], [0.0, 15.35, 48.03], [-1.53, 3.06, 45.53], [-3.07, 6.14, 44.92], [-0.77, 5.37, 42.71], [3.84, 11.51, 42.71], [-1.53, 3.06, 42.71], [-3.07, 6.14, 40.5], [-1.53, 3.06, 39.89], [-3.07, 6.14, 37.38], [-1.53, 3.06, 36.77], [3.84, 11.51, 34.19], [-0.77, 5.44, 34.67], [-3.06, 6.22, 34.57], [-1.83, 2.47, 32.11], [-0.0, 15.35, 31.28], [1.54, 4.61, 53.62], [-4.61, 9.2, 53.09], [0.77, 2.3, 50.89], [-3.84, 11.51, 50.9], [1.54, 4.6, 51.02], [-4.61, 9.21, 48.64], [-3.07, 6.14, 48.03], [-4.61, 9.21, 45.53], [1.54, 4.6, 44.92], [-3.84, 11.51, 42.71], [0.77, 2.3, 42.71], [-4.61, 9.21, 42.71], [1.54, 4.6, 40.5], [-4.61, 9.21, 39.89], [1.54, 4.6, 37.38], [-4.61, 9.21, 36.77], [0.67, 2.32, 34.61], [-3.84, 11.51, 34.21], [1.52, 4.56, 34.9], [-5.27, 9.45, 32.28], [-3.03, 7.24, 31.95], [-0.0, 0.0, 53.62], [1.54, 12.28, 53.09], [-0.77, 13.05, 50.89], [-5.38, 6.91, 50.9], [0.0, 15.35, 51.02], [1.54, 12.28, 48.64], [3.07, 9.21, 48.03], [1.54, 12.28, 45.53], [0.0, 15.35, 44.92], [-5.37, 6.9, 42.71], [-0.77, 13.05, 42.71], [1.54, 12.28, 42.71], [0.0, 15.35, 40.5], [1.54, 12.28, 39.89], [0.0, 15.35, 37.38], [1.54, 12.28, 36.77], [-0.67, 13.02, 34.61], [-5.4, 6.99, 34.63], [0.0, 15.35, 34.94], [1.84, 12.88, 32.11], [3.03, 8.11, 31.96]], "relaxed_positions_A": [[-1.92, 6.06, 8.24], [-3.84, 5.74, 9.53], [3.84, 11.5, 10.88], [-1.92, 3.84, 12.24], [-1.92, 5.76, 13.59], [-3.84, 5.76, 14.95], [3.84, 11.52, 16.31], [-1.92, 3.84, 17.67], [-1.92, 5.76, 19.02], [-3.84, 5.76, 20.38], [-3.84, 3.84, 21.74], [-1.92, 3.84, 23.1], [-1.92, 5.76, 24.46], [-3.84, 5.79, 25.73], [3.84, 11.52, 26.95], [-2.04, 3.81, 28.4], [-2.57, 5.66, 29.67], [-1.93, 7.53, 8.01], [-1.92, 5.5, 6.86], [-1.92, 9.9, 8.24], [-3.84, 9.58, 9.53], [-3.84, 7.66, 10.88], [-1.92, 7.68, 12.24], [-1.92, 9.6, 13.59], [-3.84, 9.6, 14.95], [-3.84, 7.68, 16.31], [-1.92, 7.68, 17.67], [-1.92, 9.6, 19.02], [-3.84, 9.6, 20.38], [-3.84, 7.68, 21.74], [-1.92, 7.68, 23.1], [-1.92, 9.6, 24.46], [-3.85, 9.59, 25.77], [-3.87, 7.67, 27.09], [-2.04, 7.66, 28.5], [-2.59, 9.55, 29.84], [-1.93, 11.37, 8.01], [-1.92, 9.34, 6.86], [1.92, 2.22, 8.24], [-0.0, 1.9, 9.53], [0.0, 15.34, 10.88], [-5.76, 7.68, 12.24], [-5.76, 9.6, 13.59], [0.0, 1.92, 14.95], [0.0, 0.0, 16.31], [-5.76, 7.68, 17.67], [-5.76, 9.6, 19.02], [0.0, 1.92, 20.38], [-7.68, 7.68, 21.74], [-5.76, 7.68, 23.1], [-5.76, 9.6, 24.46], [0.01, 1.89, 25.89], [-0.0, 15.36, 27.36], [-5.64, 7.65, 28.65], [-4.97, 9.61, 29.91], [1.91, 3.69, 8.01], [-5.76, 9.34, 6.86], [1.92, 6.06, 8.24], [-0.0, 5.74, 9.53], [0.0, 3.82, 10.88], [1.92, 3.84, 12.24], [1.92, 5.76, 13.59], [0.0, 5.76, 14.95], [0.0, 3.84, 16.31], [1.92, 3.84, 17.67], [1.92, 5.76, 19.02], [0.0, 5.76, 20.38], [0.0, 3.84, 21.74], [1.92, 3.84, 23.1], [1.92, 5.76, 24.46], [0.01, 5.76, 25.87], [0.04, 3.83, 27.27], [2.06, 3.86, 28.58], [2.58, 5.81, 29.84], [1.91, 7.53, 8.01], [1.92, 5.5, 6.86], [1.92, 9.9, 8.24], [-0.0, 9.58, 9.53], [0.0, 7.66, 10.88], [1.92, 7.68, 12.24], [1.92, 9.6, 13.59], [0.0, 9.6, 14.95], [0.0, 7.68, 16.31], [1.92, 7.68, 17.67], [1.92, 9.6, 19.02], [0.0, 9.6, 20.38], [0.0, 7.68, 21.74], [1.92, 7.68, 23.1], [1.92, 9.6, 24.46], [-0.01, 9.6, 25.87], [-0.0, 7.68, 27.27], [2.04, 7.69, 28.5], [2.56, 9.69, 29.67], [1.91, 11.37, 8.01], [1.92, 9.34, 6.86], [-5.76, 6.06, 8.24], [-0.0, 13.42, 9.53], [0.0, 11.5, 10.88], [1.92, 11.52, 12.24], [1.92, 13.44, 13.59], [0.0, 13.44, 14.95], [0.0, 11.52, 16.31], [1.92, 11.52, 17.67], [-5.76, 5.76, 19.02], [0.0, 13.44, 20.38], [0.0, 11.52, 21.74], [1.92, 11.52, 23.1], [1.92, 13.44, 24.46], [-0.01, 13.46, 25.89], [-0.05, 11.53, 27.26], [2.04, 11.55, 28.4], [-5.04, 5.62, 29.87], [-5.77, 7.53, 8.01], [1.92, 13.18, 6.86], [5.76, 6.06, 8.24], [3.84, 5.74, 9.53], [-3.84, 11.5, 10.88], [-1.92, 11.52, 12.24], [5.76, 5.76, 13.59], [3.84, 5.76, 14.95], [-3.84, 11.52, 16.31], [-1.92, 11.52, 17.67], [-1.92, 13.44, 19.02], [3.84, 5.76, 20.38], [-3.84, 11.52, 21.74], [-1.92, 11.52, 23.1], [5.76, 5.76, 24.46], [3.85, 5.76, 25.77], [-3.84, 11.52, 27.08], [-2.06, 11.5, 28.58], [4.97, 5.75, 29.91], [5.75, 7.53, 8.01], [-1.92, 13.18, 6.86], [-1.92, 2.22, 8.24], [3.84, 9.58, 9.53], [3.84, 7.66, 10.88], [5.76, 7.68, 12.24], [5.76, 9.6, 13.59], [3.84, 9.6, 14.95], [3.84, 7.68, 16.31], [5.76, 7.68, 17.67], [-1.92, 1.92, 19.02], [3.84, 9.6, 20.38], [3.84, 7.68, 21.74], [5.76, 7.68, 23.1], [5.76, 9.6, 24.46], [3.84, 9.57, 25.73], [3.87, 7.68, 27.09], [5.64, 7.7, 28.66], [5.04, 9.74, 29.87], [-1.93, 3.69, 8.01], [5.76, 9.34, 6.86], [-1.54, 10.76, 53.66], [0.0, 7.67, 53.12], [-2.31, 8.44, 50.93], [0.77, 9.98, 50.93], [-1.54, 10.75, 51.05], [0.0, 7.67, 48.68], [1.54, 4.6, 48.07], [0.0, 7.67, 45.57], [-1.54, 10.75, 44.96], [0.77, 9.98, 42.75], [-2.3, 8.44, 42.75], [0.0, 7.67, 42.75], [-1.54, 10.75, 40.53], [0.0, 7.67, 39.92], [-1.54, 10.75, 37.42], [0.0, 7.67, 36.81], [-2.24, 8.53, 34.86], [0.77, 9.91, 34.69], [-1.52, 10.78, 34.95], [-0.0, 7.67, 32.64], [0.08, 4.69, 31.05], [3.07, 9.22, 53.66], [4.61, 6.13, 53.12], [2.3, 6.91, 50.93], [5.38, 8.44, 50.93], [3.07, 9.21, 51.05], [4.61, 6.14, 48.68], [-1.54, 10.75, 48.07], [4.61, 6.14, 45.57], [3.07, 9.21, 44.96], [5.38, 8.44, 42.75], [2.31, 6.91, 42.75], [4.61, 6.14, 42.75], [3.07, 9.21, 40.53], [4.61, 6.14, 39.92], [3.07, 9.21, 37.42], [4.61, 6.14, 36.81], [2.24, 6.81, 34.86], [5.4, 8.36, 34.67], [3.06, 9.12, 34.61], [5.31, 5.84, 32.26], [-0.08, 10.66, 31.05], [-3.07, 6.15, 53.66], [-1.54, 3.06, 53.12], [3.84, 11.52, 50.93], [-0.77, 5.37, 50.93], [-3.07, 6.14, 51.05], [-1.54, 3.07, 48.68], [0.0, 15.35, 48.07], [-1.54, 3.07, 45.57], [-3.07, 6.14, 44.96], [-0.77, 5.37, 42.75], [3.84, 11.51, 42.75], [-1.54, 3.07, 42.75], [-3.07, 6.14, 40.53], [-1.54, 3.07, 39.92], [-3.07, 6.14, 37.42], [-1.54, 3.07, 36.81], [3.84, 11.51, 34.21], [-0.77, 5.43, 34.69], [-3.06, 6.22, 34.62], [-1.86, 2.44, 32.13], [0.0, 15.36, 31.27], [1.53, 4.61, 53.66], [-4.61, 9.21, 53.12], [0.76, 2.3, 50.93], [-3.84, 11.52, 50.93], [1.54, 4.6, 51.05], [-4.61, 9.21, 48.68], [-3.07, 6.14, 48.07], [-4.61, 9.21, 45.57], [1.54, 4.6, 44.96], [-3.84, 11.51, 42.75], [0.77, 2.3, 42.75], [-4.61, 9.21, 42.75], [1.54, 4.6, 40.53], [-4.61, 9.21, 39.92], [1.54, 4.6, 37.42], [-4.61, 9.21, 36.81], [0.68, 2.32, 34.66], [-3.84, 11.51, 34.23], [1.52, 4.57, 34.95], [-5.31, 9.51, 32.26], [-3.03, 7.25, 31.98], [-0.0, 0.0, 53.66], [1.54, 12.28, 53.12], [-0.77, 13.05, 50.93], [-5.38, 6.91, 50.93], [-0.0, 15.35, 51.05], [1.54, 12.28, 48.68], [3.07, 9.21, 48.07], [1.54, 12.28, 45.57], [0.0, 15.35, 44.96], [-5.38, 6.91, 42.75], [-0.77, 13.05, 42.75], [1.54, 12.28, 42.75], [0.0, 15.35, 40.53], [1.54, 12.28, 39.92], [0.0, 15.35, 37.42], [1.54, 12.28, 36.81], [-0.68, 13.03, 34.66], [-5.4, 6.99, 34.67], [0.0, 15.35, 34.99], [1.86, 12.92, 32.13], [3.03, 8.1, 31.98]], "largest_force_eV_per_A": 0.037}, "notes_on_the_results": {"warnings": ["The joined cell has rearranged, moving an atom of Sr in Sr₄As₂O by 1.6 Å, and another search could end elsewhere.", "The crystals have begun to react or mix, and the values include that. These atoms have lost at least half of their shortest bonds to their own crystal, and are bonded to the other: 3 Sr of Sr₄As₂O (from O to Si)."]}, "run_times": ["structure search with the learned potential PET-MAD and D3 (257 atoms): 533 s on 16 vCPUs (Intel Xeon).", "r²SCAN+rVV10 potentials and edges of a bulk crystal in our DFT code, 2 runs (2 to 7 atoms): 5 to 9 s each on 16 vCPUs (Intel Xeon).", "HSE06 band edges of a bulk crystal in our DFT code, 2 runs (2 to 7 atoms): 6 to 8 s each on 16 vCPUs (AMD EPYC, Intel Xeon).", "r²SCAN+rVV10 relaxation of a slab in our DFT code, 3 runs (105 to 257 atoms): 127 to 579 s each on 16 vCPUs (AMD EPYC).", "r²SCAN+rVV10 single point of a slab in our DFT code, 3 runs (105 to 257 atoms): 38 to 216 s each on 16 vCPUs (AMD EPYC)."]}